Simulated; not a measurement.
{"property": "nucleation of a metal on a surface: a small cluster, flat against heaped", "metal": "Sn", "atoms": 5, "substrate": "β-Si₃N₄(10-10) with 4.5 NH₂ and 4.5 NH per nm²", "series": ["Sn clusters on β-Si₃N₄(10-10) with 4.5 NH₂ and 4.5 NH per nm², by the number of atoms", "Clusters of 5 atoms on β-Si₃N₄(10-10) with 4.5 NH₂ and 4.5 NH per nm², by the metal", "Clusters of 5 Sn atoms, by the substrate"], "slab": "The slab was cut from the bulk crystal, with six planes of Si. Its lowest layers are held at the bulk's places, and their cut bonds are capped with H. Its top was annealed with the learned potential PET-MAD-S 1.6, and r²SCAN+rVV10 then chose among several forms. Its cell has 120 atoms.", "method": "Plane-wave PAW DFT, with a dipole correction, a 2×2 k-mesh and 0.03 eV of Gaussian smearing, from which the energies are extrapolated to none. r²SCAN+rVV10 (cutoff 510 eV) chose the structures. PBEsol (510 eV) and rev-vdW-DF2 (510 eV) relaxed those again wherever they give a value, with no wider search. All are on r²SCAN+rVV10's lattice. In the DFT code each final energy had a search for lower electronic states with collinear spins, which doesn't try every magnetic order. There is no spin–orbit, zero-point or thermal term, and no vibrations were calculated. The free atom is in each method's lowest state, which needn't be the real atom's.", "search": "The learned potentials PET-MAD-S v1.6.0 and PET-OMat-S v1.0.0 (with D3) and a third one relaxed 550 random, grown and altered starts, and any that split or came within 4.3 Å of its periodic image was dropped. r²SCAN+rVV10 at 450 eV on a 1×1 k-mesh shifted off Γ began to relax 21 of their low structures, and went on with 8, of which 4 had the full settings. A potential also chose some of the relaxations' steps, but every structure here ends on DFT's own forces (at most 0.06 eV/Å, or 0.08 in the other relaxed methods).", "definitions": "A cluster is heaped if an atom sits on top of others, or stands over 1.2 Å above one and clearly further from the slab, so an upright one counts. Any other is called flat, and can be tilted, puckered or even three-dimensional. Either may be a saddle. One under which a bond of the slab has parted counts apart, as reacted. Reactions, alloying and defects weren't searched for. But for their difference, the energies are of the lower of flat and heaped, and a positive binding is a gain.", "known_errors": "This method missed our own marks against measurements. In r²SCAN+rVV10, dimers' binding on metals had a median error of 47% (0.09 eV; always guessing the measured median gives 34%), too strong in 6 of 14, with the right sign in 10 of 11 changes over 0.1 eV. Lone atoms' binding, nearly all on metals, had a median error of 26% (0.53 eV; always guessing the measured median gives 15%), too strong in 21 of 26, with the right sign in 48 of 62 changes over 0.1 eV. Whether the flat cluster of six is the lower gave the observed wetting in 50 of 59 pairs, and wrongly said 'wets' in 9 and 'does not wet' in 0, while guessing that metals alone are wetted gets 50. No nitride, silica or passivated face was among these. A search of twice the effort from another seed, on 25 random pairs of this sort, ended over 0.1 eV lower for 8 of 129 structures and as much higher for 1 (by at most 1.2 eV, or 11% of that one's binding against free atoms). It found 6 forms that the first hadn't, and missed 3. With a denser mesh (and a metal one layer thicker) or a wider sheet, the binding per atom of 12 clusters of four against free atoms moved by at most 0.09 eV (2%). Heaped less flat moved by at most 0.11 eV (10% of its mean size), but for one case whose new search missed the lowest heap, by 2.0 eV.", "doubts": ["Some of these results are doubtful; see the notes after them."], "energies_eV": {"heaped less flat, for the whole cluster (positive if flat is lower)": {"r²SCAN+rVV10": -1.15, "PBEsol": -1.26, "rev-vdW-DF2": -1.13}, "binding per atom, against lone adatoms": {"r²SCAN+rVV10": 1.36, "PBEsol": 1.6, "rev-vdW-DF2": 1.41}, "binding of the last atom, against a lone adatom": {"r²SCAN+rVV10": 2.0, "PBEsol": 2.28, "rev-vdW-DF2": 1.89}, "binding per atom, against free atoms": {"r²SCAN+rVV10": 2.79, "PBEsol": 2.93, "rev-vdW-DF2": 2.74}, "binding against two clusters, of 3 and 2 atoms": {"r²SCAN+rVV10": 3.03, "PBEsol": 3.12, "rev-vdW-DF2": 2.73}}, "agreement_on_the_sign": {"heaped less flat, for the whole cluster (positive if flat is lower)": "all 3 methods agree", "binding per atom, against lone adatoms": "all 3 methods agree"}, "structures_in_r²SCAN+rVV10": {"surface_cell_ang": [[11.56, 0.0], [-1.57, 11.45]], "flat": {"shape": "planar", "raised_atoms": 0, "distances_between_neighbours_ang": [2.78, 2.78, 2.88, 2.88, 2.92, 3.06, 3.06], "each_atom's_nearest_in_the_slab_ang": ["H 2.82", "N 2.41, H 2.68", "H 2.79, H 3.02, H 3.07", "N 2.41, H 2.67", "H 2.88"], "heights_over_the_clean_slab's_highest_atom_but_H_ang": [1.52, 1.98, 1.47, 1.98, 1.55], "largest_move_of_a_slab_atom_but_H_ang": 0.28, "bader_charge_e": -0.02, "atoms'_Hirshfeld_moments_muB": [-0.2, 0.2, 0.1, 0.2, -0.2], "moment_of_the_cell_muB": 0.0, "highest_filled_and_lowest_empty_level_on_the_mesh_from_the_vacuum_eV": [-4.34, -3.68], "binding_within_the_cluster_lifted_off_and_frozen_eV": 11.27, "binding_of_that_frozen_cluster_to_the_slab_eV": 1.55, "distance_to_its_periodic_image_ang": 6.8, "atoms_from_its_middle_ang": ["Sn 2.74 -1.08 -0.18", "Sn -2.11 -0.20 0.28", "Sn 0.72 0.83 -0.23", "Sn 0.09 -2.12 0.28", "Sn -1.44 2.57 -0.15"], "nearest_slab_atoms_ang": ["N -0.81 -3.24 -1.66", "N -3.10 -1.24 -1.66", "H -0.21 -4.09 -1.50", "H -4.03 -0.78 -1.49", "H 0.56 0.49 -2.99", "H -3.21 -2.20 -1.37", "H 2.57 -1.28 -2.99", "H -1.74 -3.51 -1.37", "H -1.51 2.29 -3.01", "H 1.51 3.50 -1.40", "H 3.28 2.12 -1.34", "H -4.50 1.22 -1.17", "H 1.84 -4.30 -1.18"]}, "heaped": {"shape": "three-dimensional", "raised_atoms": 2, "distances_between_neighbours_ang": [2.82, 2.82, 2.83, 2.85, 2.86, 2.89, 3.29, 3.29, 3.39], "each_atom's_nearest_in_the_slab_ang": ["H 2.89, H 3.16, H 3.24", "N 2.37, N 2.39", "N 4.61", "H 2.92, H 3.10, H 3.12", "H 3.49"], "heights_over_the_clean_slab's_highest_atom_but_H_ang": [1.43, 1.01, 3.75, 1.4, 3.27], "largest_move_of_a_slab_atom_but_H_ang": 0.23, "bader_charge_e": -0.09, "atoms'_Hirshfeld_moments_muB": [0.0, 0.0, 0.0, 0.0, 0.0], "moment_of_the_cell_muB": 0.0, "highest_filled_and_lowest_empty_level_on_the_mesh_from_the_vacuum_eV": [-4.93, -2.84], "binding_within_the_cluster_lifted_off_and_frozen_eV": 11.89, "binding_of_that_frozen_cluster_to_the_slab_eV": 2.09, "distance_to_its_periodic_image_ang": 8.8, "atoms_from_its_middle_ang": ["Sn 1.01 -1.46 -0.75", "Sn 1.09 1.36 -1.16", "Sn 0.65 0.84 1.58", "Sn -1.64 0.65 -0.77", "Sn -1.12 -1.40 1.10"], "nearest_slab_atoms_ang": ["N 3.21 1.76 -2.15", "N 1.04 3.54 -2.16", "H 3.82 0.98 -1.85", "H 0.14 3.95 -1.86", "H 3.61 2.59 -1.72", "H 1.76 4.09 -1.68", "H 1.68 -2.24 -3.45", "H -2.46 1.39 -3.48", "H -3.36 -1.81 -1.54", "H -0.43 -0.40 -3.45", "H -1.06 -3.69 -1.61"]}}, "lone_adatom": {"binding_against_the_free_atom_eV": {"r²SCAN+rVV10": 1.44, "PBEsol": 1.33, "rev-vdW-DF2": 1.33}, "in_r²SCAN+rVV10": {"each_atom's_nearest_in_the_slab_ang": ["N 2.34"], "heights_over_the_clean_slab's_highest_atom_but_H_ang": [1.13], "largest_move_of_a_slab_atom_but_H_ang": 0.28, "bader_charge_e": -0.03, "atoms'_Hirshfeld_moments_muB": [1.6], "moment_of_the_cell_muB": 2.0, "highest_filled_and_lowest_empty_level_on_the_mesh_from_the_vacuum_eV": [-3.68, -1.89]}}, "free_atom's_unpaired_electrons": {"r²SCAN+rVV10": 2.0, "PBEsol": 2.0, "rev-vdW-DF2": 2.0, "HSE06+D3(BJ)": 2.0}, "clean_slab_in_r²SCAN+rVV10": {"band_edges_from_the_vacuum_on_a_2x2_mesh_through_Gamma_eV": [-4.8, -0.71]}, "other_runs": "Those of the lone adatom, the clean slab and the other references are in this pair's record of two atoms, and each smaller cluster's in its own.", "notes_on_the_results": {"doubts": ["Under the lone adatom, a slab atom over 4.5 Å away moved by 1.2 Å, so its energy may include a change of the surface itself.", "Under the heaped cluster of 4, a slab atom over 4.5 Å away moved by 1.2 Å, so its energy may include a change of the surface itself.", "The program questioned the state or energy of the free atom in PBEsol (fractionally_occupied_shell) and the free atom in rev-vdW-DF2 (fractionally_occupied_shell)."]}, "run_times": ["relaxations with a learned potential, and not DFT, 5 runs (125 atoms): 1 to 41 s each on one shared H100.", "search for a cluster's structures on the learned potential PET-MAD-S v1.6.0 (125 atoms): 1,545 s on 8 vCPUs (AMD EPYC).", "search for a cluster's structures on the learned potential PET-OMat-S v1.0.0 (125 atoms): 1,385 s on 8 vCPUs (AMD EPYC).", "r²SCAN+rVV10 points of a first look at a cluster, in the DFT code, 10 runs (125 atoms): 11 to 15 s each on one H100.", "r²SCAN+rVV10 points of a first look at a cluster (first steps chosen on PET-MAD-S v1.6.0, corrected to them), in the DFT code, 8 runs (125 atoms): 21 to 36 s each on one H100.", "r²SCAN+rVV10 points of a first look at a cluster (first steps chosen on PET-OMat-S v1.0.0, corrected to them), in the DFT code, 3 runs (125 atoms): 18 to 25 s each on one H100.", "r²SCAN+rVV10 points that relax a cluster (first steps chosen on PET-MAD-S v1.6.0, corrected to them), in the DFT code, 5 runs (125 atoms): 17 to 23 s each on one H100.", "r²SCAN+rVV10 points that relax a cluster (first steps chosen on PET-OMat-S v1.0.0, corrected to them), in the DFT code (125 atoms): 19 s on one H100.", "r²SCAN+rVV10 points that relax a cluster, in the DFT code, 2 runs (125 atoms): 11 s each on one H100.", "r²SCAN+rVV10 points that relax a cluster, with the search for lower states (first steps chosen on PET-MAD-S v1.6.0, corrected to them), in the DFT code, 3 runs (125 atoms): 26 to 73 s each on one H100.", "r²SCAN+rVV10 points that relax a cluster, with the search for lower states (first steps chosen on PET-OMat-S v1.0.0, corrected to them), in the DFT code (125 atoms): 40 s on one H100.", "PBEsol points that relax a cluster, with the search for lower states (first steps chosen on PET-MAD-S v1.6.0, corrected to them), in the DFT code, 2 runs (125 atoms): 32 to 40 s each on one H100.", "rev-vdW-DF2 points that relax a cluster, with the search for lower states (first steps chosen on PET-MAD-S v1.6.0, corrected to them), in the DFT code, 2 runs (125 atoms): 41 to 58 s each on one H100.", "r²SCAN+rVV10 single points of a cluster lifted off its slab, with the search for lower states, in the DFT code, 2 runs (5 atoms): 10 to 13 s each on one H100."]}